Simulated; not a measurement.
{"formula": "Ra2Ca2Bi2S", "space_group": "I4/mmm", "property": "band gap", "method": {"name": "HSE06, without phonons or spin–orbit coupling, but for the values that name the coupling", "program": "dft", "known_error": "In our tests on 56 compounds of Tl, Pb or Bi, HSE06 without spin–orbit coupling missed the measured gap by 0.5 eV on average, and was usually too wide."}, "notes": ["The change that spin–orbit coupling makes to the gap is from HSE06 made self-consistent with it.", "The gap with the coupling is the one to compare with measurement.", "In our tests on 16 gaps under 4 eV, HSE06 with the coupling was 0.2 eV narrower than measured on average, and it can be 1 eV narrower in an ionic crystal.", "Coordinates of k are in the reciprocal axes of the conventional cell.", "The remaining notes are on the crystal's structure and ground state.", "Nearly all the compounds of Ra from which the hull is built are copies of like elements' compounds, so a missing competing phase is likelier than usual.", "The ground state's two gaps alone don't show whether spin–orbit coupling has inverted the bands."], "caution": "Some of these results are doubtful; see the notes after them.", "structure": {"cell": {"a": 5.306, "c": 18.61}, "sites": [["Ra", "4e", 0, 0, 0.1733], ["Ca", "4c", 0, 0.5, 0], ["Bi", "4e", 0, 0, 0.3762], ["S", "2a", 0, 0, 0]], "relaxed_in": "r²SCAN+rVV10", "starting_structure": "a guess, made by putting other elements into another crystal's structure, with its cell estimated from like compounds, by learned potentials and a fit to DFT's volumes"}, "values": {"band_gap_eV": 1.0, "gap_type": "direct", "valence_top_at": "zone-boundary point k = (0, 0, 1)", "conduction_bottom_at": "zone-boundary point k = (0, 0, 1)", "least_direct_gap_eV": 1.0, "band_gap_with_spin_orbit_eV": 0.39, "least_direct_gap_with_spin_orbit_eV": 0.39}, "ground_state": {"method": "r²SCAN+rVV10", "program": "dft", "energy_above_hull_meV_per_atom": 0, "band_gap_eV": 0.8, "band_gap_with_spin_orbit_eV": 0.26, "magnetic_order": "none"}, "notes_on_the_results": {"notes": ["In so narrow a gap the coupling may have inverted the bands, which this calculation doesn't check."]}, "run_times": {"this_property": ["HSE06 single point with band energies, 2 runs (7 atoms): 11 s (32 k-points, bands at 1 k-point) and 33 s (75 k-points, bands at 2 k-points) on 16 vCPUs.", "HSE06+SOC single point with band energies, 4 runs (7 atoms, 75 k-points): from 84 min (bands at 1 k-point) to 1.7 h (bands at 3 k-points) on 32 vCPUs (Intel Xeon), summing to 6.2 h.", "Together these used 200 vCPU-hours."]}}